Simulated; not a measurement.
{"material": "F-43m ZnSe(110) on Cmc2₁ BaMgF₄(010)", "family": "junctions of semiconductors and insulators", "design": {"substrate": "BaMgF4", "film": "ZnSe", "fit": 1}, "method": "One abrupt interface between two stoichiometric slabs in vacuum, at 0 K, with the film strained to the substrate. Indices are on the axes of each space group's standard setting. Each crystal was relaxed beforehand in r²SCAN+rVV10 in VASP. The learned potential PET-MAD ranked its faces and endings, and with D3 chose the arrangement, and but for magnetic metals and some other magnets set the film's thinning and inner displacements and each slab's far face, which DFT holds as they are. r²SCAN+rVV10 in our DFT code (PAW, 480 eV, dipole correction) relaxed up to 6 Å on each side of the interface, and the same atoms of each slab alone, for up to three pairs of endings. The values are those of the pair with the highest work of separation less the cost of its two cuts, which is the potential's less what the bare slabs gain in DFT. Band edges are those of the unstrained bulk crystals in HSE06, plus any spin–orbit shift from r²SCAN in VASP, lined up by the atoms' potentials in each slab's middle, and followed to the interface along any field there.", "check_against_measurements": {"summary": "The valence offsets were compared with published measurements on 103 pairs, whatever face was measured, and the conduction offsets on 40, many of them derived from measured gaps. They were 0.91 and 0.93 eV off (root mean square). Half of the valence offsets were within 0.38 eV, but 19 missed by over 1 eV, and the worst by 3.9 eV. Sorted afterwards, those with a face that is said to be made neutral by a partly filled plane, or with a warning of a field, did no better than predicting no change, and those with a gap of over 6 eV were about 1.2 eV off. The work and the dipole are unchecked. About a fifth of the library was added after this comparison: most of its magnets, ordered alloys and semimetals, every crystal of over 24 atoms, and those with Pr, Nd or a noble gas.", "properties": {"valence offset": {"bar": "missed, with a mean error in a change of 0.92 eV, against a bar of 0.35 and 1.76 for predicting no change", "least_change_taken_as_resolved": "0.95 eV"}, "conduction offset": {"bar": "missed, with a mean error in a change of 0.70 eV, against a bar of 0.35 and 1.42 for predicting no change", "least_change_taken_as_resolved": "0.95 eV"}}}, "known_limit": "Our DFT code often warns that a k-mesh, which is shifted off Γ, lacks the crystal's symmetry. For 107 bulk crystals with that warning, the HSE06 gaps were within 0.1 eV of VASP's. Its effect on the slabs is untested.", "warnings": ["Nothing tests how far the two crystals would react in time, or whether this interface could be grown. Other faces, endings or oxygen contents can give very different values."], "substrate": {"formula": "BaMgF4", "space_group": "Cmc2_1", "lattice_lengths_A": [4.108, 14.245, 5.765], "face": "(010)", "cells_in_the_ending": 1, "outer_planes_before_relaxing": "F, F at 0.4 Å, Ba at 0.7 Å, MgF at 1.6 Å", "on_the_relaxed_bare_face": "each element's outermost atom lies at a depth of 0.0 Å for F, 0.9 Å for Ba and 1.4 Å for Mg", "hse06_gap_eV": 9.46, "r2scan_rvv10_gap_without_spin_orbit_coupling_eV": 8.11, "spin_orbit_coupling_included": true, "bare_ionisation_energy_eV": 10.07, "bare_electron_affinity_eV": 0.61}, "film": {"formula": "ZnSe", "space_group": "F-43m", "lattice_lengths_A": [5.645, 5.645, 5.645], "face": "(110)", "cells_in_the_ending": 1, "outer_planes_before_relaxing": "ZnSe, ZnSe at 2.0 Å", "on_the_relaxed_bare_face": "each element's outermost atom lies at a depth of 0.0 Å for Se and 0.6 Å for Zn", "note": "The lattice lengths are the unstrained crystal's, and the bare levels the strained film's.", "hse06_gap_eV": 2.34, "r2scan_rvv10_gap_without_spin_orbit_coupling_eV": 1.87, "spin_orbit_coupling_included": true, "bare_ionisation_energy_eV": 6.16, "bare_electron_affinity_eV": 3.82}, "fit": "1 cell of ZnSe(110) on 1 of BaMgF₄(010), with [1-10] along [100], in 23.7 Å² and 56 atoms; the film is strained by +2.9% and +2.1% in the plane and −1.5% along its normal", "values": {"valence_offset_eV": 4.99, "conduction_offset_eV": -2.13, "work_of_separation_J_per_m2": 0.62, "shortest_distance_across_A": 2.14, "interface_dipole_eV": 1.08, "alignment": "straddling (type I), with the lower conduction edge in ZnSe and the higher valence edge in ZnSe"}, "standard_errors": {}, "definitions": {"valence_offset_eV": "The film's valence edge less the substrate's.", "conduction_offset_eV": "The film's conduction edge less the substrate's.", "work_of_separation_J_per_m2": "The energy to part the interface into two relaxed slabs, with the film still strained.", "shortest_distance_across_A": "The shortest distance between an atom of the substrate and one of the film.", "interface_dipole_eV": "How far joining raises the film's levels against the substrate's, from where a common vacuum level puts them."}, "search": ["the learned potential PET-MAD, with D3's dispersion, relaxed 32 placings, and has a work of separation of 0.64 J/m² for this one", "BaMgF₄ ends, before relaxing and in one cell of its face, in F, F at 0.4 Å, Ba at 0.7 Å, MgF at 1.6 Å", "ZnSe ends, before relaxing and in one cell of its face, in ZnSe, ZnSe at 2.0 Å"], "other_endings": [], "bonding": "shortest distance across 2.14 Å (Zn–F, the film's atom first); contacts within 1.17 times their covalent radii and 0.7 Å of both atoms' shortest: Se–Ba 4.2 per nm² at 3.34 Å", "structure": {"cell_A": [[4.108, 0.0, 0.0], [0.0, 5.765, 0.0], [0.0, 0.0, 53.76]], "symbols": "F F Ba Mg F F F F Mg Ba F F F F Ba Mg F F F F Mg Ba F F F F Ba Mg F F F F Mg Ba F F Zn Se Zn Se Zn Se Zn Se Zn Se Zn Se Zn Se Zn Se Zn Se Zn Se", "substrate_atoms": 36, "positions_from_the_learned_potential_A": [[2.05, 4.31, 7.12], [2.05, 1.43, 7.49], [4.11, 2.89, 7.98], [2.06, 5.61, 8.56], [4.11, 5.57, 8.73], [2.05, 3.89, 9.64], [2.05, 0.96, 10.19], [0.0, 2.66, 11.02], [2.06, 2.69, 11.16], [0.0, 5.75, 11.99], [2.05, 4.2, 12.35], [2.05, 1.51, 12.72], [0.0, 4.4, 14.24], [4.11, 1.32, 14.61], [2.05, 2.87, 14.97], [0.0, 5.57, 15.79], [2.05, 5.54, 15.92], [0.0, 3.82, 16.72], [0.0, 0.94, 17.36], [2.05, 2.66, 18.16], [0.0, 2.69, 18.29], [2.05, 5.75, 19.11], [0.0, 4.2, 19.47], [4.11, 1.51, 19.84], [2.05, 4.4, 21.36], [2.05, 1.32, 21.73], [4.11, 2.88, 22.05], [2.05, 5.57, 22.93], [4.11, 5.55, 23.09], [2.05, 3.78, 23.81], [2.05, 0.95, 24.53], [4.11, 2.65, 25.35], [2.05, 2.72, 25.45], [0.0, 0.02, 26.19], [2.06, 4.36, 26.4], [2.05, 1.59, 27.12], [4.11, 5.54, 46.04], [2.05, 0.88, 46.64], [2.06, 2.24, 44.62], [0.0, 3.65, 44.56], [0.0, 5.13, 42.58], [2.06, 0.78, 42.61], [2.06, 2.24, 40.63], [0.0, 3.65, 40.63], [0.0, 5.12, 38.67], [2.05, 0.77, 38.67], [2.06, 2.24, 36.7], [0.0, 3.65, 36.7], [0.0, 5.12, 34.74], [2.05, 0.77, 34.73], [2.06, 2.24, 32.76], [0.0, 3.65, 32.79], [4.11, 5.12, 30.82], [2.05, 0.76, 30.79], [2.06, 2.48, 29.06], [0.0, 3.72, 28.86]], "relaxed_positions_A": [[2.05, 4.31, 7.12], [2.05, 1.43, 7.49], [4.11, 2.89, 7.98], [2.06, 5.61, 8.56], [4.11, 5.57, 8.73], [2.05, 3.89, 9.64], [2.05, 0.96, 10.19], [0.0, 2.66, 11.02], [2.06, 2.69, 11.16], [0.0, 5.75, 11.99], [2.05, 4.2, 12.35], [2.05, 1.51, 12.72], [0.0, 4.4, 14.24], [4.11, 1.32, 14.61], [2.05, 2.87, 14.97], [0.0, 5.57, 15.79], [2.05, 5.54, 15.92], [0.0, 3.82, 16.72], [0.0, 0.94, 17.36], [2.05, 2.66, 18.16], [0.0, 2.69, 18.29], [2.05, 5.75, 19.11], [0.0, 4.2, 19.47], [4.11, 1.51, 19.84], [2.05, 4.4, 21.36], [2.05, 1.32, 21.73], [4.11, 2.87, 22.08], [2.05, 5.57, 22.94], [4.11, 5.55, 23.08], [2.05, 3.76, 23.79], [2.05, 0.95, 24.53], [4.11, 2.65, 25.32], [2.05, 2.72, 25.45], [-0.0, 0.04, 26.21], [2.05, 4.38, 26.37], [2.05, 1.6, 27.11], [4.11, 5.56, 46.03], [2.05, 0.89, 46.63], [2.06, 2.26, 44.62], [0.0, 3.66, 44.55], [0.0, 5.15, 42.57], [2.06, 0.8, 42.6], [2.05, 2.26, 40.62], [0.0, 3.66, 40.62], [0.0, 5.14, 38.66], [2.05, 0.78, 38.66], [2.05, 2.26, 36.69], [0.0, 3.66, 36.69], [0.0, 5.14, 34.73], [2.05, 0.78, 34.73], [2.05, 2.26, 32.76], [0.0, 3.66, 32.78], [4.11, 5.14, 30.81], [2.05, 0.78, 30.78], [2.05, 2.5, 29.05], [-0.0, 3.74, 28.84]], "largest_force_eV_per_A": 0.007}, "run_times": ["structure search with the learned potential PET-MAD and D3 (56 atoms): 150 s on 16 vCPUs (AMD EPYC).", "r²SCAN+rVV10 potentials and edges of a bulk crystal in our DFT code, 2 runs (2 to 12 atoms): 5 to 6 s each on 16 vCPUs (AMD EPYC, Intel Xeon).", "HSE06 band edges of a bulk crystal in our DFT code, 2 runs (2 to 12 atoms): 6 to 13 s each on 16 vCPUs (AMD EPYC).", "r²SCAN+rVV10 relaxation of a slab in our DFT code, 3 runs (20 to 56 atoms): 21 to 156 s each on 16 vCPUs (AMD EPYC).", "r²SCAN+rVV10 single point of a slab in our DFT code, 3 runs (20 to 56 atoms): 11 to 67 s each on 16 vCPUs (AMD EPYC, Intel Xeon)."]}